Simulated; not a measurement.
{"film": "amorphous InGaZnO₄ of low density (5.24 g/cm³)", "defect": "one added O", "series": "Added O atoms in amorphous InGaZnO₄ of low density (5.24 g/cm³), from site to site", "method": "Plane-wave PAW DFT in our DFT code, at the one k-point (¼, ¼, ¼) and at the film's own fixed lattice. r²SCAN found the structures, with the middle of a smooth cutoff at 330 eV in the searches and then at 540 eV. HSE06, DD-PBE0 and HISS are single points at those structures, at 510 eV. DD-PBE0 has 1/ε∞ = 0.307 of exact exchange, by the film's calculated ε∞, and HISS is a double range-separated hybrid. An even number of electrons was relaxed without spin, and then tested for a lower magnetic state in r²SCAN, but in the hybrids only at a peroxide's saddles with a narrow gap. \"HSE06, relaxed\" is no single point, but has each structure converged again in HSE06. At each charge DFT relaxed starting structures about the site. Where a first round of those gave a form of the wanted sort, with an even number of electrons, a learned potential proposed more. The lowest form of that sort was taken, which needn't be the lowest in the cell. Where hops were searched, it then settled, step by step, into any lower minimum that it reaches with its charge kept, either over less than 0.2 eV or, if that minimum is no hop away, by a way no higher than its lowest hop. The film wasn't annealed about it. At −2 the added O is an oxide ion like the rest, and is taken to be the one that is left over when all O are matched to the perfect film's sites by the least movement. At 0 two O are bonded, as a peroxide. The first starts lay within about 3.5 Å of the chosen O, and were followed wherever they relaxed to. The charge −1, which has one hole within 4.2 Å of the added O, was searched from their forms. A single hole counts as trapped if two atoms have at least 0.45 of its spin in r²SCAN, by Hirshfeld's moments. r²SCAN tends to spread a hole, and to distort the film too little about it. It may find none where a hybrid would, and the hybrids' single points may bind one too weakly. That, or a missed form, would make the correlation energy U too low. So a hole was also relaxed in HSE06 directly, with the metals pushed back from one O near the defect, and the spin set there. It began from r²SCAN's lowest minimum, or from the form with no hole, and r²SCAN's starts may include its result. In \"HSE06, relaxed\", levels and comparisons between sites take the lower of the two forms, unless that hole went over 4.2 Å away. Where it's over 0.1 eV the lower, those comparisons leave out the other methods' values that involve this charge, as a film's means always do. They leave out those values in every method where HSE06's hole didn't stay at the defect, and r²SCAN's lies over 0.2 eV above one that spread or went elsewhere. A hop moves the defect by over 1.5 Å, or changes which anions are bonded to each other. It keeps its charge all the way, and in r²SCAN has a barrier back of at least 0.15 eV. Ways on which the charge leaves for a band weren't aimed at, and don't count. An oxide ion often moves by pushing on the next, so any O within 3 Å of it may make that move. But where the spare's own place moves no more than 1.5 Å, it's called a rearrangement, and isn't ranked among the ion's hops. A peroxide's paths were searched without spin, so a lower one on which its two holes part would be missed. A hop's barrier is r²SCAN's highest saddle over the start, with no zero-point energy or correction for images. Where it has several, those within 0.1 eV of that one were tested too, and some lower ones, as where its prefactor is large. So was every saddle at which a peroxide's bond is over 1.6 Å long, or shared with a third O, as the hybrids raise those. Its rate adds the waiting time over any of them that lengthens the wait by a quarter or more in some method. An untested one may still be the slowest. A rate is along that one way, and counts no time in any minimum but the start. A hop's end may fall further. A single hop may be undone, so these aren't the activation energies of diffusion. Climbing-image nudged elastic bands (NEBs) ran towards the likeliest neighbouring minima. A saddle was sought at each hump, and any that converged was relaxed down both sides, until saddles, or NEBs with no hump, joined the two ends, or a few rounds had run. The lowest hops found are given, with each sort of end in turn. Rates are from harmonic transition-state theory with quantum modes and no thermal expansion, times Skodje and Truhlar's tunnelling factor for a parabolic barrier. A prefactor is one saddle's rate divided by exp(−barrier/kT), so it includes the zero-point energy, which the barrier leaves out. Every method's rate has r²SCAN's prefactor, in which any other mode within 15 cm⁻¹ of zero counts as 15. The modes are the whole cell's, at the lower cutoff. Structures and charges are r²SCAN's. A way that was still unjoined after a few rounds of NEBs was dropped, unless those put it under every joined hop, in which case more were run. In, Ga and Zn count as bonded to O, F or N within 2.65, 2.35 and 2.5 Å, and to Cl within 0.35 more. Two anions are bonded within 2.1 Å, or 2.3 with Cl. A metal's count of O leaves out an added O₂. Its bond to O is broken or made if it passes that length by 0.15 Å on both sides.", "film's_making": "The film is modelled by 8 cubic, periodic and stoichiometric cells of 168 atoms, with no surface and no hydrogen of their own. A learned potential cooled each from a melt, at 10 K/ps from 1,900 to 700 K, in a swollen box that it then released, which left it less dense, with wider voids. r²SCAN relaxed the cells to zero pressure, though a cube keeps a shear stress of about 1 GPa, and aged them: it put a vacancy (neutral, and +2) or a proton at each O, or a hydride beside each metal atom, relaxed, undid that and relaxed again, and kept any form that was over 0.04 eV lower with no O–O or metal–metal bond. A wider search can still find lower ones. A sputtered or ALD film isn't made so, and its structure may differ.", "known_errors": "At 14 sites of seven such defects in two compositions, r²SCAN's search was repeated with about twice the starts and paths. Two, of F and Cl in an O's place, found lower starts and hadn't ended. Of the others' 14 lowest barriers, eight stayed within 0.05 eV, and six fell, by 3 to 23%, so a lower hop is often missed. Converged again in cells four times as large, in r²SCAN at the lower cutoff, 13 barriers moved by 0.06 eV (root mean square; 4% of their mean), and one of them by about 20%. Another, which moves 26 atoms, didn't converge there. At the same structures, 94 r²SCAN barriers, none of them O₂'s, differed in VASP by 0.05 eV (root mean square; 4% of their mean), and the oxide ion's by 9%. Against the RPA at the same structures, 131 barriers of F, Cl, N₂ and the oxide ion differed by 8% in r²SCAN, 4% in HSE06, 5% in DD-PBE0 and 14% in HISS (root mean squares, over their mean of 1.3 eV). But 31 of a peroxide were on average 5% under the RPA's in r²SCAN, and 28% over it in HSE06, 33% in DD-PBE0 and 55% in HISS. These defects' prefactors weren't tested, and nor was the harmonic approximation.", "lab_check": "We know of no measured barrier or rate that is surely this defect's, so these values are unchecked.", "cell": {"atoms": "In24 Ga24 Zn24 O96", "side_Å": 13.19, "film's_density_g/cm³": 5.24}, "site": "cell 5, site 109, an O that was chosen at random, apart from its cell's others", "charges": [{"charge": "−2", "start": {"it_is": "an oxide ion", "its_anions": [{"atom": "O", "its_metals_(and_how_many_O_each_has)": "Ga at 1.84 Å (4 O), Zn at 1.90 Å (4 O), In at 2.15 Å (5 O)", "Bader_charge_e": -1.3}]}, "other_charges'_lowest_forms,_with_electrons_at_the_conduction_edge": {"0": {"away_Å": 6.7, "over_this_start,_with_that_move_but_no_barrier_eV": {"r²SCAN": 2.03, "HSE06": 2.26, "DD-PBE0": 3.28, "HISS": 2.96, "HSE06, relaxed": 2.35}}, "−1": {"away_Å": 0.3, "over_this_start,_with_that_move_but_no_barrier_eV": {"r²SCAN": 1.6, "HSE06": 1.99, "DD-PBE0": 2.5, "HISS": 2.32, "HSE06, relaxed": 2.01}}}, "search": "43 relaxations at neighbouring places, 29 NEBs and 28 saddles, some of which may be the same", "hops": [{"hop": "the spare oxide ion moves on", "the_spare's_place_moves,_whichever_O_takes_it,_by_Å": 5.27, "saddles_on_the_way": 1, "film's_change": {"furthest_move": "O by 2.08 Å", "move_over_0.5_Å": "4 O, 1 In and 1 Ga", "bonds_broken": "2 In–O and 2 Zn–O", "bonds_made": "3 In–O, 2 Ga–O and 2 Zn–O"}, "saddle": {"its_unstable_mode_moves_most": "O", "moving_O's_metals": "Ga at 1.81 Å (4 O), Zn at 2.09 Å (5 O), In at 2.12 Å (6 O)", "atoms_within_3.5_Å_of_the_moving_O_xyz": "O 0.00 0.00 0.00; Ga -1.05 0.78 1.25; Zn -1.66 -0.60 -1.12; In 1.21 -1.67 -0.52; O 0.12 -1.04 -2.20; O -2.59 -0.04 0.65; In 0.93 0.94 -2.33; O 1.82 -0.12 2.08; O 2.67 0.05 -0.85; O -1.04 2.58 0.81; Ga 2.74 0.87 0.87; O -0.87 2.23 -2.13; O -0.73 0.63 3.06; O 2.10 2.58 0.84; O 1.50 -2.91 1.19", "imaginary_wavenumber_cm⁻¹": 92}, "end": {"it_is": "an oxide ion", "its_anions": [{"atom": "O", "its_metals_(and_how_many_O_each_has)": "Ga at 1.83 Å (5 O), Ga at 1.83 Å (4 O), In at 2.15 Å (6 O)", "Bader_charge_e": -1.34}]}, "end_over_the_start_eV": {"r²SCAN": 0.55, "HSE06": 0.54, "DD-PBE0": 0.53, "HISS": 0.53, "HSE06, relaxed": 0.58}, "barrier_eV": {"r²SCAN": 1.22, "HSE06": 1.3, "DD-PBE0": 1.33, "HISS": 1.41, "HSE06, relaxed": 1.32}, "barrier's_range_across_methods": {"eV": 0.2, "percent_of_their_mean": 15}, "zero-point_change_eV": -0.02, "rates": {"100 °C": {"prefactor_THz": 2.1, "log10_of_the_rate_per_second": {"r²SCAN": -4.1, "HSE06": -5.3, "DD-PBE0": -5.7, "HISS": -6.8, "HSE06, relaxed": -5.5}, "range_in_decades": 2.6}, "250 °C": {"prefactor_THz": 1.9, "log10_of_the_rate_per_second": {"r²SCAN": 0.5, "HSE06": -0.2, "DD-PBE0": -0.6, "HISS": -1.3, "HSE06, relaxed": -0.5}, "range_in_decades": 1.9}, "400 °C": {"prefactor_THz": 1.9, "log10_of_the_rate_per_second": {"r²SCAN": 3.2, "HSE06": 2.5, "DD-PBE0": 2.3, "HISS": 1.7, "HSE06, relaxed": 2.4}, "range_in_decades": 1.5}}}, {"hop": "the spare oxide ion moves on", "the_spare's_place_moves,_whichever_O_takes_it,_by_Å": 3.33, "saddles_on_the_way": 5, "film's_change": {"furthest_move": "O by 2.74 Å", "move_over_0.5_Å": "19 O, 4 Zn, 3 Ga and 4 In", "bonds_broken": "8 In–O, 3 Ga–O and 5 Zn–O", "bonds_made": "5 In–O, 4 Ga–O and 5 Zn–O"}, "saddle": {"its_unstable_mode_moves_most": "O", "moving_O's_metals": "Zn at 2.05 Å (5 O), In at 2.08 Å (4 O), In at 2.18 Å (6 O)", "atoms_within_3.5_Å_of_the_moving_O_xyz": "O 0.00 0.00 0.00; Zn 1.29 0.31 1.56; In 0.38 -1.12 -1.71; In -2.04 0.70 -0.28; O -2.17 -1.48 -0.17; In -0.91 -2.12 1.41; O 0.19 -0.91 2.69; O -1.96 1.47 1.68; O 1.88 2.17 0.84; O 0.41 0.46 -3.00; O 1.55 -2.59 -0.95; In 0.27 2.31 -2.21; O -0.98 3.00 -0.66; O 2.94 -0.73 1.14; Zn -1.41 0.21 3.07", "imaginary_wavenumber_cm⁻¹": 69}, "end": {"it_is": "an oxide ion", "its_anions": [{"atom": "O", "its_metals_(and_how_many_O_each_has)": "In at 2.06 Å (5 O), In at 2.12 Å (5 O), In at 2.26 Å (5 O), Zn at 2.45 Å (5 O)", "Bader_charge_e": -1.27}]}, "end_over_the_start_eV": {"r²SCAN": 0.94, "HSE06": 0.82, "DD-PBE0": 0.79, "HISS": 0.75, "HSE06, relaxed": 0.84}, "barrier_eV": {"r²SCAN": 1.37, "HSE06": 1.26, "DD-PBE0": 1.27, "HISS": 1.26, "HSE06, relaxed": 1.28}, "barrier's_range_across_methods": {"eV": 0.11, "percent_of_their_mean": 9}, "zero-point_change_eV": -0.04, "other_saddles_that_slow_it": [{"over_r²SCAN's_highest_eV": {"r²SCAN": -0.01, "HSE06": 0.0, "DD-PBE0": 0.0, "HISS": 0.01}, "imaginary_wavenumber_cm⁻¹": 53, "zero-point_change_eV": -0.03, "prefactor_THz": {"100 °C": 13.0, "250 °C": 13.0, "400 °C": 13.0}}, {"over_r²SCAN's_highest_eV": {"r²SCAN": -0.12, "HSE06": -0.01, "DD-PBE0": 0.0, "HISS": 0.03}, "imaginary_wavenumber_cm⁻¹": 64, "zero-point_change_eV": -0.04, "prefactor_THz": {"100 °C": 2.1, "250 °C": 1.9, "400 °C": 1.8}}], "rates": {"100 °C": {"prefactor_THz": 120.0, "log10_of_the_rate_per_second": {"r²SCAN": -5.4, "HSE06": -4.7, "DD-PBE0": -4.9, "HISS": -5.2, "HSE06, relaxed": -4.9}, "range_in_decades": 0.8}, "250 °C": {"prefactor_THz": 120.0, "log10_of_the_rate_per_second": {"r²SCAN": -0.3, "HSE06": 0.1, "DD-PBE0": -0.1, "HISS": -0.2, "HSE06, relaxed": 0.0}, "range_in_decades": 0.4}, "400 °C": {"prefactor_THz": 120.0, "log10_of_the_rate_per_second": {"r²SCAN": 2.6, "HSE06": 2.8, "DD-PBE0": 2.7, "HISS": 2.5, "HSE06, relaxed": 2.7}, "range_in_decades": 0.3}}, "notes": ["Its rates count the other saddles given too, while the barrier and the prefactor beside them are those of r²SCAN's highest alone. A height over it is from single points at both saddles, as the search left them, with spin tested only at a narrow gap. Relaxed HSE06 takes HSE06's.", "Much of the cell rearranges on the way, so its barrier and prefactor may depend strongly on the cell's size."]}], "barriers_of_the_other_hops_that_were_found,_in_r²SCAN_at_the_lower_cutoff_eV": [1.94, 2.05, 2.22]}, {"charge": "0", "start": {"it_is": "a peroxide ion", "bonds": ["O–O at 1.492 Å"], "its_anions": [{"atom": "O", "its_metals_(and_how_many_O_each_has)": "Ga at 1.98 Å (4 O), Ga at 1.98 Å (4 O)", "Bader_charge_e": -0.76}, {"atom": "O", "its_metals_(and_how_many_O_each_has)": "Zn at 2.01 Å (4 O), In at 2.42 Å (6 O)", "Bader_charge_e": -0.67}]}, "other_charges'_lowest_forms,_with_electrons_at_the_conduction_edge": {"−1": {"away_Å": 6.9, "over_this_start,_with_that_move_but_no_barrier_eV": {"r²SCAN": -0.43, "HSE06": -0.28, "DD-PBE0": -0.78, "HISS": -0.64, "HSE06, relaxed": -0.34}}, "−2": {"away_Å": 6.7, "over_this_start,_with_that_move_but_no_barrier_eV": {"r²SCAN": -2.03, "HSE06": -2.26, "DD-PBE0": -3.28, "HISS": -2.96, "HSE06, relaxed": -2.35}}}, "search": "39 relaxations at neighbouring places, 27 NEBs and 36 saddles, some of which may be the same", "hops": [{"hop": "the O–O bond passes to another pair of O", "saddles_on_the_way": 2, "film's_change": {"furthest_move": "O by 1.83 Å", "move_over_0.5_Å": "2 O and 1 Zn", "bonds_broken": "1 In–O and 1 Zn–O", "bonds_made": "2 Ga–O and 1 Zn–O"}, "saddle": {"its_unstable_mode_moves_most": "O", "bonds": ["O–O at 1.920 Å", "O–O at 2.061 Å"], "its_anions": [{"atom": "O", "its_metals_(and_how_many_O_each_has)": "Ga at 1.92 Å (4 O), Zn at 2.15 Å (4 O), Ga at 2.20 Å (5 O)", "Bader_charge_e": -0.76}, {"atom": "O", "its_metals_(and_how_many_O_each_has)": "Zn at 1.98 Å (4 O), In at 2.16 Å (5 O), In at 2.26 Å (6 O)", "Bader_charge_e": -0.96}, {"atom": "O", "its_metals_(and_how_many_O_each_has)": "Ga at 1.88 Å (5 O), Zn at 2.00 Å (4 O)", "Bader_charge_e": -1.05}], "moving_O's_metals": "Ga at 1.92 Å (4 O), Zn at 2.15 Å (4 O), Ga at 2.20 Å (5 O)", "atoms_within_3.5_Å_of_the_moving_O_xyz": "O 0.00 0.00 0.00; Ga 1.32 -1.12 -0.83; O -1.51 -1.17 0.20; O 1.55 1.20 0.63; Zn -0.73 1.58 -1.26; Ga 0.43 0.69 2.05; Zn -2.45 0.45 0.84; O -1.17 1.62 1.86; O 1.35 -2.45 0.46; O -0.14 -0.91 2.75; O 0.56 1.22 -2.60; O 0.52 -1.61 -2.44; In -0.47 -2.54 1.51; O -2.56 1.08 -1.17; O 3.02 -0.56 -1.43", "imaginary_wavenumber_cm⁻¹": 258}, "end": {"it_is": "a peroxide ion", "bonds": ["O–O at 1.496 Å"], "its_anions": [{"atom": "O", "its_metals_(and_how_many_O_each_has)": "Ga at 1.97 Å (5 O), Zn at 2.23 Å (4 O), Zn at 2.43 Å (5 O)", "Bader_charge_e": -0.72}, {"atom": "O", "its_metals_(and_how_many_O_each_has)": "Zn at 2.04 Å (5 O), In at 2.24 Å (5 O), In at 2.35 Å (6 O)", "Bader_charge_e": -0.73}]}, "end_over_the_start_eV": {"r²SCAN": 0.53, "HSE06": 0.65, "DD-PBE0": 0.68, "HISS": 0.76, "HSE06, relaxed": 0.64}, "barrier_eV": {"r²SCAN": 0.97, "HSE06": 1.5, "DD-PBE0": 1.65, "HISS": 1.88, "HSE06, relaxed": 1.49}, "barrier's_range_across_methods": {"eV": 0.91, "percent_of_their_mean": 61}, "zero-point_change_eV": -0.04, "rates": {"100 °C": {"prefactor_THz": 21.0, "log10_of_the_rate_per_second": {"r²SCAN": 0.2, "HSE06": -6.9, "DD-PBE0": -9.0, "HISS": -12.1, "HSE06, relaxed": -6.8}, "range_in_decades": 12.3}, "250 °C": {"prefactor_THz": 17.0, "log10_of_the_rate_per_second": {"r²SCAN": 3.9, "HSE06": -1.2, "DD-PBE0": -2.7, "HISS": -4.9, "HSE06, relaxed": -1.1}, "range_in_decades": 8.8}, "400 °C": {"prefactor_THz": 16.0, "log10_of_the_rate_per_second": {"r²SCAN": 5.9, "HSE06": 2.0, "DD-PBE0": 0.8, "HISS": -0.9, "HSE06, relaxed": 2.0}, "range_in_decades": 6.8}}}], "barriers_of_the_other_hops_that_were_found,_in_r²SCAN_at_the_lower_cutoff_eV": [1.18, 1.31, 1.45, 1.52, 1.54, 1.82, 1.84, 2.16], "notes": ["In r²SCAN, HSE06, DD-PBE0, HISS and relaxed HSE06, another charge's lowest form lies under the top of every hop that was found, so it may sooner change its charge in a film that has free electrons. Doing so in place may take more."]}], "note_on_the_runs": "A run of rough relaxations has up to four, with the time of all and the steps of the longest.", "run_times": ["rough r²SCAN relaxations of a search, in our DFT code, 30 runs (169 atoms): 412 to 3,883 s each on 4 vCPUs (AMD EPYC, Intel Xeon).", "rough r²SCAN bands, with their saddles and descents, in our DFT code, 56 runs (169 atoms): 274 to 6,522 s each on 4 vCPUs (AMD EPYC, Intel Xeon).", "r²SCAN saddle search and single point, in our DFT code, 3 runs (169 atoms): 191 to 1,694 s each on 8 vCPUs (AMD EPYC, Intel Xeon).", "single points in HSE06, DD-PBE0, HISS, with the search for lower states, in our DFT code, 6 runs (169 atoms): 43 to 55 s each on one H100.", "HSE06 saddle search and single point, in our DFT code, 3 runs (169 atoms): 31 to 42 s each on one H100.", "r²SCAN relaxation and single point, in our DFT code, 3 runs (169 atoms): 514 to 927 s each on 8 vCPUs (Intel Xeon).", "HSE06 relaxation and single point, in our DFT code, 3 runs (169 atoms): 24 to 28 s each on one H100.", "the whole cell's rough r²SCAN force constants, by finite differences, in our DFT code, 7 runs (169 atoms): 180 to 212 s each on one H100.", "single points in r²SCAN, HSE06, DD-PBE0, HISS, with the search for lower states, in our DFT code, 3 runs (169 atoms): 41 to 44 s each on one H100."]}